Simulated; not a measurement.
{"series": "Single impacts of Cl at 25 eV on bare Cu(111), along the normal", "what_changes": "the aim", "about": "These values are gathered from the members' own records, and the series may have further members that aren't given here. A pair of members is compared in the methods that have both. The methods disagree on it if two put it in opposite orders, each by more than any stated margin, and it's otherwise too close to tell if one is within that margin. Signs are counted likewise. A percentage is null where the mean size is within the margin. Agreement between methods doesn't show that they're right.", "quantities": [{"quantity": "the projectile's greatest depth beneath the host's highest atom, in Å", "methods_and_checks": ["Each value is from one trajectory of a neutral atom into a slab at rest, by Born–Oppenheimer dynamics in VASP in the functional that is named. It hasn't been checked against measurements."], "members": [{"member": "a point 0.1 Å from the highest Cu atom", "note": "Its own record lists a doubt.", "r²SCAN": -1.19}, {"member": "point 1 of an evenly scattered sequence", "note": "Its own record lists a doubt.", "r²SCAN": -0.82}]}, {"quantity": "the greatest kinetic energy of any of the slab's atoms, in eV", "methods_and_checks": ["Each value is from one trajectory of a neutral atom into a slab at rest, by Born–Oppenheimer dynamics in VASP in the functional that is named. It hasn't been checked against measurements."], "members": [{"member": "a point 0.1 Å from the highest Cu atom", "note": "Its own record lists a doubt.", "r²SCAN": 22.48}, {"member": "point 1 of an evenly scattered sequence", "note": "Its own record lists a doubt.", "r²SCAN": 14.74}]}, {"quantity": "the potential energy at the step with the greatest force on the projectile, in eV", "methods_and_checks": ["Single points in VASP on structures from one r²SCAN trajectory for each member, counted from the slab at rest and the projectile far away. All the methods share those structures, and what an impact leaves is partly chance, so their agreement doesn't make a jump between members a trend. No such energy has been checked against a measurement."], "members": [{"member": "a point 0.1 Å from the highest Cu atom", "note": "Its own record lists a doubt.", "r²SCAN": 15.81, "r²SCAN+rVV10": 15.61, "PBEsol": 15.18, "RPBE": 16.79}, {"member": "point 1 of an evenly scattered sequence", "note": "Its own record lists a doubt.", "r²SCAN": 10.86, "r²SCAN+rVV10": 10.65, "PBEsol": 10.21, "RPBE": 11.95}], "agreement": {"margin": 0.2, "all methods": {"on_each_member's_sign": {"agree": 2, "disagree": 0}, "on_each_pair's_order": {"agree": 1, "disagree": 0}}, "r²SCAN+rVV10 against r²SCAN": {"on_each_member's_sign": {"agree": 2, "disagree": 0}, "on_each_pair's_order": {"agree": 1, "disagree": 0}, "mean_difference": -0.205, "mean_absolute_difference_as_percent_of_the_mean_size": 1.5, "mean_absolute_difference_in_changes_between_members_as_percent_of_their_mean_size": 0.2}, "PBEsol against r²SCAN": {"on_each_member's_sign": {"agree": 2, "disagree": 0}, "on_each_pair's_order": {"agree": 1, "disagree": 0}, "mean_difference": -0.64, "mean_absolute_difference_as_percent_of_the_mean_size": 4.8, "mean_absolute_difference_in_changes_between_members_as_percent_of_their_mean_size": 0.4}, "RPBE against r²SCAN": {"on_each_member's_sign": {"agree": 2, "disagree": 0}, "on_each_pair's_order": {"agree": 1, "disagree": 0}, "mean_difference": 1.03, "mean_absolute_difference_as_percent_of_the_mean_size": 7.8, "mean_absolute_difference_in_changes_between_members_as_percent_of_their_mean_size": 2.2}}}]}